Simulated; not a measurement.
{"series": "Wet etching by H₂O₂ with HF, as an oxidant, with 3 further water molecules: Ge–GeH₃, with H or OH on the centre", "what_changes": "the number of OH groups on the centre", "about": "These values are gathered from the members' own records, and the series may have further members that aren't given here. A pair of members is compared in the methods that have both. The methods disagree on it if two put it in opposite orders, each by more than any stated margin, and it's otherwise too close to tell if one is within that margin. Signs are counted likewise. A percentage is null where the mean size is within the margin. Agreement between methods doesn't show that they're right.", "quantities": [{"quantity": "the free-energy barrier at 25 °C, in kJ/mol, as the largest rise from the separate reactants, their complex or an intermediate", "methods_and_checks": ["Each cluster is a free molecule, whose name gives the bond that breaks after a dash, or as atoms 1 and 2 of its SMILES, and one step's rate isn't a film's etch rate. The functionals' values are def2-TZVPD single points by PySCF 2.15.1, in SMD water unless another continuum is named, on B3LYP-D4's structures, which a learned potential proposed, and with B3LYP-D4's vibrations. Any CCSD(T) is Psi4 1.11's DLPNO, with MP2's correction to the basis limit and ωB97M-V's solvation. The separate reactants are the cluster alone, and the etchant with its waters, each at 1 mol/L but for water, which is pure. Every method's barrier is along the path whose top is the lowest found by ωB97M-V, though it may start from a minimum beside that path, and every method's highest free energy is on that same path, which needn't be the lowest by the other methods. These calculations missed their check against measurements. ωB97M-V's barriers are 13 kJ/mol (17%) off on average for molecules in water, and order 49 of 53 clearly different pairs rightly, but its differences are about as far off as the measured ones are large. Against films' etch rates it's 27 kJ/mol (30%) off for Si, Ge and their compounds, and 44 (54%) too low for metals' oxides. It orders only 24 of 35 clear pairs of films rightly, and wrongly makes nitride faster than silica in dilute HF, and Ge slower than Si in H₂O₂.", "In our oxidations by peroxides, ωB97M-V is on average 14 kJ/mol (about 12% of the barrier) above CCSD(T) at 100 highest saddles whose O–O is over 1.7 Å, by up to 49, but on average level with it at 292 shorter ones. So a barrier with a long O–O is probably too high, and its choice between two mechanisms with unlike O–O lengths is unreliable.", "The products' complex is the lowest oxidised form that was found, which may lie further steps beyond the last saddle.", "The etchant's parts start together, and the cost of bringing them together from a dilute bath is left out."], "members": [{"member": "GeH₃–GeH₃", "note": "Oxidation in one step. Its zero leaves out the coming together of HF and H₂O₂ from a dilute bath, whose free energy is +10 kJ/mol by ωB97M-V at 1 mol/L, from three waters round each. Its record lists a doubt.", "ωB97M-V": 170.3, "PBE0-D3(BJ)": 145.9, "r²SCAN-D4": 105.8, "LC-ωPBE-D3(BJ)": 196.6, "ωB97M-V in C-PCM": 172.3}, {"member": "GeH₂(OH)–GeH₃", "note": "Oxidation in several steps. Its zero leaves out the coming together of HF and H₂O₂ from a dilute bath, whose free energy is +10 kJ/mol by ωB97M-V at 1 mol/L, from three waters round each.", "ωB97M-V": 124.2, "PBE0-D3(BJ)": 109.6, "r²SCAN-D4": 74.1, "LC-ωPBE-D3(BJ)": 148.5, "ωB97M-V in C-PCM": 123.1}, {"member": "GeH(OH)₂–GeH₃", "note": "Oxidation in several steps. Its zero leaves out the coming together of HF and H₂O₂ from a dilute bath, whose free energy is +10 kJ/mol by ωB97M-V at 1 mol/L, from three waters round each.", "ωB97M-V": 116.0, "PBE0-D3(BJ)": 109.8, "r²SCAN-D4": 91.7, "LC-ωPBE-D3(BJ)": 146.6, "ωB97M-V in C-PCM": 117.1}, {"member": "Ge(OH)₃–GeH₃", "note": "Oxidation in several steps. Its zero leaves out the coming together of HF and H₂O₂ from a dilute bath, whose free energy is +10 kJ/mol by ωB97M-V at 1 mol/L, from three waters round each. Its record lists a doubt.", "ωB97M-V": 125.8, "LC-ωPBE-D3(BJ)": 166.8, "ωB97M-V in C-PCM": 114.1}]}, {"quantity": "the path's highest free energy above the separate reactants at 25 °C, in kJ/mol", "methods_and_checks": ["Each cluster is a free molecule, whose name gives the bond that breaks after a dash, or as atoms 1 and 2 of its SMILES, and one step's rate isn't a film's etch rate. The functionals' values are def2-TZVPD single points by PySCF 2.15.1, in SMD water unless another continuum is named, on B3LYP-D4's structures, which a learned potential proposed, and with B3LYP-D4's vibrations. Any CCSD(T) is Psi4 1.11's DLPNO, with MP2's correction to the basis limit and ωB97M-V's solvation. The separate reactants are the cluster alone, and the etchant with its waters, each at 1 mol/L but for water, which is pure. Every method's barrier is along the path whose top is the lowest found by ωB97M-V, though it may start from a minimum beside that path, and every method's highest free energy is on that same path, which needn't be the lowest by the other methods. These calculations missed their check against measurements. ωB97M-V's barriers are 13 kJ/mol (17%) off on average for molecules in water, and order 49 of 53 clearly different pairs rightly, but its differences are about as far off as the measured ones are large. Against films' etch rates it's 27 kJ/mol (30%) off for Si, Ge and their compounds, and 44 (54%) too low for metals' oxides. It orders only 24 of 35 clear pairs of films rightly, and wrongly makes nitride faster than silica in dilute HF, and Ge slower than Si in H₂O₂.", "In our oxidations by peroxides, ωB97M-V is on average 14 kJ/mol (about 12% of the barrier) above CCSD(T) at 100 highest saddles whose O–O is over 1.7 Å, by up to 49, but on average level with it at 292 shorter ones. So a barrier with a long O–O is probably too high, and its choice between two mechanisms with unlike O–O lengths is unreliable.", "The products' complex is the lowest oxidised form that was found, which may lie further steps beyond the last saddle.", "The etchant's parts start together, and the cost of bringing them together from a dilute bath is left out."], "members": [{"member": "GeH₃–GeH₃", "ωB97M-V": 170.3, "PBE0-D3(BJ)": 145.9, "r²SCAN-D4": 105.8, "LC-ωPBE-D3(BJ)": 196.6, "ωB97M-V in C-PCM": 172.3}, {"member": "GeH₂(OH)–GeH₃", "ωB97M-V": 124.2, "PBE0-D3(BJ)": 109.6, "r²SCAN-D4": 74.1, "LC-ωPBE-D3(BJ)": 148.5, "ωB97M-V in C-PCM": 123.1}, {"member": "GeH(OH)₂–GeH₃", "ωB97M-V": 116.0, "PBE0-D3(BJ)": 109.8, "r²SCAN-D4": 91.7, "LC-ωPBE-D3(BJ)": 146.6, "ωB97M-V in C-PCM": 116.2}, {"member": "Ge(OH)₃–GeH₃", "ωB97M-V": 125.8, "LC-ωPBE-D3(BJ)": 166.8, "ωB97M-V in C-PCM": 114.1}]}]}